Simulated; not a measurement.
{"material": "R-3m Ba₂NF(10-11) on Ia-3 Ho₂O₃(110)", "family": "junctions of semiconductors and insulators", "design": {"substrate": "Ho2O3", "film": "Ba2NF", "fit": 1}, "method": "One abrupt interface between two stoichiometric slabs in vacuum, at 0 K, with the film strained to the substrate. Indices are on the axes of each space group's standard setting. Each crystal was relaxed beforehand in r²SCAN+rVV10 in VASP. The learned potential PET-MAD ranked its faces and endings, and with D3 chose the arrangement, and but for magnetic metals and some other magnets set the film's thinning and inner displacements and each slab's far face, which DFT holds as they are. r²SCAN+rVV10 in our DFT code (PAW, 480 eV, dipole correction) relaxed up to 6 Å on each side of the interface, and the same atoms of each slab alone, for up to three pairs of endings. The values are those of the pair with the highest work of separation less the cost of its two cuts, which is the potential's less what the bare slabs gain in DFT. Band edges are those of the unstrained bulk crystals in HSE06, plus any spin–orbit shift from r²SCAN in VASP, lined up by the atoms' potentials in each slab's middle, and followed to the interface along any field there.", "check_against_measurements": {"summary": "The valence offsets were compared with published measurements on 103 pairs, whatever face was measured, and the conduction offsets on 40, many of them derived from measured gaps. They were 0.91 and 0.93 eV off (root mean square). Half of the valence offsets were within 0.38 eV, but 19 missed by over 1 eV, and the worst by 3.9 eV. Sorted afterwards, those with a face that is said to be made neutral by a partly filled plane, or with a warning of a field, did no better than predicting no change, and those with a gap of over 6 eV were about 1.2 eV off. The work and the dipole are unchecked. About a fifth of the library was added after this comparison: most of its magnets, ordered alloys and semimetals, every crystal of over 24 atoms, and those with Pr, Nd or a noble gas.", "properties": {"valence offset": {"bar": "missed, with a mean error in a change of 0.92 eV, against a bar of 0.35 and 1.76 for predicting no change", "least_change_taken_as_resolved": "0.95 eV"}, "conduction offset": {"bar": "missed, with a mean error in a change of 0.70 eV, against a bar of 0.35 and 1.42 for predicting no change", "least_change_taken_as_resolved": "0.95 eV"}}}, "known_limit": "Where our DFT code holds a lanthanide's 4f shell in the core, it uses pslibrary's PAW files with an added f projector. That projector was set by agreement with VASP, so a repeat in VASP isn't wholly independent. Our DFT code often warns that a k-mesh, which is shifted off Γ, lacks the crystal's symmetry. For 107 bulk crystals with that warning, the HSE06 gaps were within 0.1 eV of VASP's. Its effect on the slabs is untested.", "warnings": ["The 4f electrons of Ho are held in the core, as for a trivalent atom, by pslibrary's PAW files with an added f projector that was set by agreement with VASP.", "Only those faces of Ho₂O₃ that have small cells were tried, so it may have one of lower energy.", "Nothing tests how far the two crystals would react in time, or whether this interface could be grown. Other faces, endings or oxygen contents can give very different values."], "caution": "Some of these results are doubtful; see the notes after them.", "substrate": {"formula": "Ho2O3", "space_group": "Ia-3", "lattice_lengths_A": [10.5, 10.5, 10.5], "face": "(110)", "cells_in_the_ending": 1, "outer_planes_before_relaxing": "Ho₃O₃, HoO₃ at 0.4 Å, HoO₃ at 1.9 Å, Ho₃O₂ at 2.2 Å", "on_the_relaxed_bare_face": "each element's outermost atom lies at a depth of 0.0 Å for O and 0.1 Å for Ho", "hse06_gap_eV": 5.54, "r2scan_rvv10_gap_without_spin_orbit_coupling_eV": 4.48, "spin_orbit_coupling_included": true, "bare_ionisation_energy_eV": 5.9, "bare_electron_affinity_eV": 0.37}, "film": {"formula": "Ba2NF", "space_group": "R-3m", "lattice_lengths_A": [3.977, 3.977, 19.709], "face": "(10-11)", "cells_in_the_ending": 2, "outer_planes_before_relaxing": "F, Ba₂ at 0.8 Å, N₂ at 1.7 Å, Ba₂ at 2.6 Å", "on_the_relaxed_bare_face": "each element's outermost atom lies at a depth of 0.0 Å for F, 0.4 Å for Ba and 1.4 Å for N", "note": "The lattice lengths are the unstrained crystal's, and the bare levels the strained film's.", "hse06_gap_eV": 1.84, "r2scan_rvv10_gap_without_spin_orbit_coupling_eV": 1.1, "spin_orbit_coupling_included": true, "bare_ionisation_energy_eV": 2.57, "bare_electron_affinity_eV": 0.73}, "fit": "6 cells of Ba₂NF(10-11) on 2 of Ho₂O₃(110), with [2-31-1] along [1-1-1], in 155.9 Å² and 368 atoms; the film is strained by +2.9% and −4.8% in the plane and +1.0% along its normal", "values": {"valence_offset_eV": 2.24, "conduction_offset_eV": -1.46, "work_of_separation_J_per_m2": 1.23, "shortest_distance_across_A": 2.22, "interface_dipole_eV": -1.1, "alignment": "straddling (type I), with the lower conduction edge in Ba₂NF and the higher valence edge in Ba₂NF"}, "standard_errors": {}, "definitions": {"valence_offset_eV": "The film's valence edge less the substrate's.", "conduction_offset_eV": "The film's conduction edge less the substrate's.", "work_of_separation_J_per_m2": "The energy to part the interface into two relaxed slabs, with the film still strained.", "shortest_distance_across_A": "The shortest distance between an atom of the substrate and one of the film.", "interface_dipole_eV": "How far joining raises the film's levels against the substrate's, from where a common vacuum level puts them."}, "search": ["the learned potential PET-MAD, with D3's dispersion, relaxed 32 placings of 2 pairs of endings, and has a work of separation of 1.25 J/m² for this one", "Ho₂O₃ ends, before relaxing and in one cell of its face, in Ho₃O₃, HoO₃ at 0.4 Å, HoO₃ at 1.9 Å, Ho₃O₂ at 2.2 Å", "Ba₂NF(10-11) is made neutral by a partly filled outer plane, and ends, before relaxing and in 2 cells of its face, in F, Ba₂ at 0.8 Å, N₂ at 1.7 Å, Ba₂ at 2.6 Å", "the potential has no spin, and was given Y in place of Ho"], "other_endings": ["in the same DFT with Ho₂O₃ ending in HoO₃, Ho₃O₂ at 0.4 Å, O at 0.6 Å, Ho₃O₃ at 2.1 Å, which ranks 0.05 J/m² behind: valence offset +2.28 eV, conduction offset −1.42 eV, dipole −1.26 eV and work of separation 1.18 J/m², with a bare ionisation energy of 6.11 eV for Ho₂O₃ and F–Ho nearest across (its joined cell's furthest atom, of F, moved 1.83 Å; less sure, for a field in a slab, a rearranged joined cell and the start of a reaction or of mixing)"], "bonding": "shortest distance across 2.22 Å (F–Ho, the film's atom first); contacts within 1.17 times their covalent radii and 0.7 Å of both atoms' shortest: F–Ho 1.9 per nm² at 2.22–2.30 Å, N–Ho 2.6 per nm² at 2.26–2.41 Å, Ba–O 6.4 per nm² at 2.47–3.09 Å, Ba–Ho 0.6 per nm² at 4.69 Å", "structure": {"cell_A": [[9.093, 0.0, 0.0], [3.031, 17.146, 0.0], [0.0, 0.0, 56.0]], "symbols": "O Ho O O Ho Ho O O Ho O Ho O O O Ho Ho O O O Ho O Ho O O Ho Ho O O Ho O Ho O O O Ho Ho O O O Ho O Ho O O Ho Ho O O Ho O Ho O O O Ho Ho O O O Ho O Ho O O Ho Ho O O Ho O Ho O O O Ho Ho O O O Ho O Ho O O Ho Ho O O Ho O Ho O O O Ho Ho O O O Ho O Ho O O Ho Ho O O Ho O Ho O O O Ho Ho O O O Ho O Ho O O Ho Ho O O Ho O Ho O O O Ho Ho O O O Ho O Ho O O Ho Ho O O Ho O Ho O O O Ho Ho O O O Ho O Ho O O Ho Ho O O Ho O Ho O O O Ho Ho O O O Ho O Ho O O Ho Ho O O Ho O Ho O O O Ho Ho O O O Ho F Ba Ba N N Ba Ba F F Ba Ba N N Ba Ba F F Ba Ba N N Ba Ba F F Ba Ba N N Ba Ba F F Ba Ba N N Ba Ba F F Ba Ba N N Ba Ba F F Ba Ba N N Ba Ba F F Ba Ba N N Ba Ba F F Ba Ba N N Ba Ba F F Ba Ba N N Ba Ba F F Ba Ba N N Ba Ba F F Ba Ba N N Ba Ba F F Ba Ba N N Ba Ba F F Ba Ba N N Ba Ba F F Ba Ba N N Ba Ba F F Ba Ba N N Ba Ba F F Ba Ba N N Ba Ba F F Ba Ba N N Ba Ba F F Ba Ba N N Ba Ba F F Ba Ba N N Ba Ba F F Ba Ba N N Ba Ba F", "substrate_atoms": 200, "positions_from_the_learned_potential_A": [[0.84, 4.23, 7.04], [4.29, 0.21, 7.22], [3.81, 2.33, 7.1], [6.61, 5.89, 7.25], [1.52, 2.2, 7.4], [4.58, 6.48, 7.44], [2.43, 6.91, 7.28], [8.42, 1.92, 7.61], [7.85, 4.13, 7.59], [2.26, 0.01, 7.65], [1.71, 5.3, 8.76], [5.21, 7.76, 9.01], [5.2, 0.79, 9.06], [4.01, 5.18, 9.04], [4.37, 2.97, 9.15], [7.4, 7.21, 9.08], [6.55, 3.36, 9.3], [2.05, 3.07, 9.33], [8.63, 5.35, 9.3], [7.42, 1.24, 9.41], [8.36, 8.48, 10.72], [4.34, 6.56, 10.84], [2.03, 6.37, 10.79], [8.63, 2.29, 10.99], [7.59, 4.3, 11.06], [7.57, 17.14, 11.07], [6.54, 6.29, 11.13], [4.03, 2.21, 11.28], [1.72, 2.02, 11.29], [6.8, 0.07, 11.39], [7.77, 7.36, 12.7], [6.53, 3.21, 12.77], [4.02, 5.54, 12.78], [8.62, 5.21, 12.86], [1.71, 5.64, 12.94], [7.77, 1.35, 12.94], [2.04, 3.44, 13.02], [9.94, 7.78, 13.09], [0.85, 0.8, 13.1], [4.35, 3.35, 13.18], [3.88, 8.57, 14.47], [7.38, 4.43, 14.55], [6.78, 6.67, 14.56], [3.75, 1.82, 14.71], [4.55, 6.43, 14.8], [1.52, 2.14, 14.8], [8.37, 2.46, 14.88], [2.31, 6.19, 15.03], [1.71, 8.43, 15.04], [5.21, 4.29, 15.12], [7.77, 0.93, 16.41], [2.18, 3.49, 16.49], [8.24, 5.08, 16.5], [0.99, 0.85, 16.57], [7.38, 7.22, 16.65], [4.35, 2.94, 16.65], [9.56, 7.65, 16.73], [5.07, 7.32, 16.81], [5.59, 1.08, 16.82], [1.32, 5.5, 16.89], [5.34, 4.2, 18.19], [1.32, 2.28, 18.27], [8.1, 2.1, 18.28], [2.56, 6.57, 18.42], [4.55, -0.0, 18.51], [7.58, 4.29, 18.51], [3.5, 2.0, 18.6], [7.05, 6.47, 18.74], [4.74, 6.29, 18.75], [9.82, 4.37, 18.83], [4.71, 3.1, 20.17], [9.56, 7.5, 20.28], [0.97, 1.3, 20.23], [5.58, 0.94, 20.3], [7.76, 1.36, 20.37], [1.66, 5.61, 20.45], [5.06, 7.69, 20.53], [6.89, 3.52, 20.55], [3.83, 5.1, 20.58], [7.36, 7.57, 20.67], [9.82, 4.28, 22.02], [4.36, 0.15, 21.98], [3.7, 2.35, 22.03], [6.69, 6.1, 22.29], [1.43, 2.19, 22.28], [4.42, 6.38, 22.4], [2.19, 6.7, 22.5], [8.29, 1.8, 22.51], [7.63, 4.06, 22.62], [2.2, 0.06, 22.45], [1.5, 5.12, 24.11], [5.13, 7.69, 24.17], [4.96, 0.56, 24.13], [3.85, 4.94, 23.97], [4.17, 2.79, 24.22], [7.27, 7.12, 24.16], [6.39, 3.05, 24.13], [1.84, 2.9, 24.41], [8.39, 5.29, 24.39], [7.12, 0.9, 24.25], [6.9, 12.8, 7.04], [10.36, 8.79, 7.22], [9.87, 10.91, 7.1], [3.58, 14.46, 7.25], [7.59, 10.77, 7.4], [10.64, 15.05, 7.44], [8.49, 15.49, 7.28], [5.39, 10.49, 7.61], [4.82, 12.7, 7.59], [8.32, 8.59, 7.65], [7.77, 13.87, 8.76], [11.27, 16.33, 9.01], [2.17, 9.36, 9.06], [10.07, 13.76, 9.04], [10.43, 11.54, 9.15], [4.37, 15.78, 9.08], [3.52, 11.93, 9.3], [8.12, 11.64, 9.33], [5.6, 13.92, 9.3], [4.39, 9.81, 9.41], [5.33, 17.05, 10.72], [10.4, 15.14, 10.84], [8.09, 14.94, 10.79], [5.6, 10.86, 10.99], [4.56, 12.87, 11.06], [10.6, 8.57, 11.07], [3.5, 14.86, 11.13], [10.09, 10.78, 11.28], [7.78, 10.59, 11.29], [3.77, 8.64, 11.39], [4.74, 15.94, 12.7], [3.5, 11.78, 12.77], [10.09, 14.11, 12.78], [5.59, 13.78, 12.86], [7.77, 14.21, 12.94], [4.74, 9.92, 12.94], [8.1, 12.01, 13.02], [6.91, 16.36, 13.09], [6.91, 9.37, 13.1], [10.41, 11.93, 13.18], [9.94, 17.14, 14.47], [4.35, 13.0, 14.55], [3.75, 15.24, 14.56], [9.82, 10.4, 14.71], [10.61, 15.0, 14.8], [7.58, 10.72, 14.8], [5.34, 11.04, 14.88], [8.37, 14.77, 15.03], [7.77, 17.01, 15.04], [11.28, 12.87, 15.12], [4.74, 9.51, 16.41], [8.24, 12.06, 16.49], [5.21, 13.65, 16.5], [7.05, 9.42, 16.57], [4.35, 15.8, 16.65], [10.41, 11.51, 16.65], [6.53, 16.22, 16.73], [11.13, 15.9, 16.81], [2.56, 9.65, 16.82], [7.38, 14.07, 16.89], [2.31, 12.78, 18.19], [7.38, 10.86, 18.27], [5.07, 10.67, 18.28], [8.62, 15.14, 18.42], [10.61, 8.57, 18.51], [4.55, 12.86, 18.51], [9.56, 10.58, 18.6], [4.02, 15.05, 18.74], [10.81, 14.86, 18.75], [6.78, 12.94, 18.83], [10.82, 11.63, 20.14], [6.55, 16.06, 20.21], [7.08, 9.77, 20.25], [2.57, 9.48, 20.33], [4.76, 9.88, 20.39], [7.83, 14.21, 20.33], [11.15, 16.3, 20.46], [3.91, 12.06, 20.55], [10.0, 13.66, 20.57], [4.36, 16.27, 20.52], [7.03, 12.82, 21.9], [10.45, 8.68, 22.09], [9.85, 10.92, 22.02], [3.86, 14.72, 22.11], [7.63, 10.65, 22.29], [10.71, 14.99, 22.31], [8.48, 15.37, 22.26], [5.4, 10.46, 22.52], [4.81, 12.73, 22.44], [8.25, 8.51, 22.76], [7.9, 13.76, 23.67], [11.54, 16.29, 24.14], [2.25, 9.42, 24.04], [10.06, 13.69, 23.92], [10.53, 11.59, 24.04], [4.55, 15.89, 23.88], [3.61, 12.0, 24.09], [8.15, 11.61, 24.27], [5.82, 14.17, 24.18], [4.4, 9.8, 24.4], [10.96, 15.21, 48.96], [4.47, 14.99, 48.57], [7.13, 12.09, 48.68], [6.88, 14.46, 47.5], [9.33, 11.54, 47.65], [9.5, 14.21, 47.04], [6.95, 17.02, 46.89], [3.39, 14.03, 46.16], [5.79, 11.2, 46.28], [6.16, 13.8, 45.16], [8.66, 11.0, 45.14], [8.78, 13.53, 44.22], [6.21, 16.41, 44.42], [11.26, 13.18, 43.49], [8.74, 16.04, 43.49], [5.01, 13.07, 42.64], [7.54, 10.21, 42.64], [7.83, 12.93, 41.76], [5.3, 15.79, 41.76], [10.42, 12.53, 40.92], [7.9, 15.39, 40.92], [4.91, 0.71, 40.07], [10.47, 14.99, 40.07], [6.75, 12.02, 39.21], [4.22, 14.88, 39.21], [9.56, 11.88, 38.34], [7.04, 14.74, 38.34], [4.07, 0.06, 37.5], [9.63, 14.34, 37.5], [9.68, 16.8, 36.64], [3.11, 13.95, 36.64], [8.48, 10.97, 35.78], [5.96, 13.83, 35.78], [6.24, 16.55, 34.91], [8.77, 13.69, 34.91], [8.84, 16.15, 34.07], [11.37, 13.3, 34.07], [7.37, 10.04, 33.22], [4.85, 12.9, 33.22], [5.16, 15.64, 32.36], [7.69, 12.78, 32.36], [7.98, 15.5, 31.49], [10.51, 12.65, 31.49], [10.45, 15.19, 30.48], [5.1, 0.85, 30.76], [3.9, 14.82, 29.85], [6.5, 12.0, 29.99], [7.01, 13.32, 27.7], [9.32, 11.87, 29.13], [9.66, 14.26, 28.05], [4.63, 0.36, 26.81], [8.58, 8.6, 27.46], [7.15, 0.92, 26.55], [4.79, 13.02, 26.15], [7.76, 10.91, 26.6], [5.27, 16.89, 25.78], [2.87, 3.78, 48.96], [5.48, 3.56, 48.57], [8.14, 0.66, 48.68], [7.89, 3.03, 47.5], [1.24, 0.11, 47.65], [1.42, 2.78, 47.04], [7.96, 5.59, 46.89], [4.4, 2.6, 46.16], [9.83, 16.92, 46.28], [7.17, 2.37, 45.16], [3.61, 16.71, 45.14], [0.69, 2.1, 44.22], [7.22, 4.98, 44.42], [3.18, 1.75, 43.49], [9.75, 4.61, 43.49], [6.02, 1.64, 42.64], [11.58, 15.92, 42.64], [8.84, 1.5, 41.76], [6.31, 4.36, 41.76], [2.34, 1.1, 40.92], [8.91, 3.96, 40.92], [8.95, 6.42, 40.07], [2.39, 3.56, 40.07], [7.76, 0.59, 39.21], [5.23, 3.45, 39.21], [1.48, 0.45, 38.34], [8.05, 3.31, 38.34], [8.12, 5.77, 37.5], [1.55, 2.91, 37.5], [1.6, 5.37, 36.64], [4.12, 2.52, 36.64], [3.43, 16.69, 35.78], [6.97, 2.4, 35.78], [7.26, 5.12, 34.91], [0.69, 2.26, 34.91], [9.85, 4.72, 34.07], [3.28, 1.87, 34.07], [11.41, 15.76, 33.22], [5.86, 1.47, 33.22], [6.18, 4.21, 32.36], [8.7, 1.35, 32.36], [8.99, 4.07, 31.49], [2.42, 1.22, 31.49], [2.54, 3.76, 30.77], [9.08, 6.61, 30.72], [4.82, 3.26, 29.62], [7.47, 0.72, 29.8], [7.67, 3.48, 29.13], [1.15, 0.45, 28.99], [1.74, 2.89, 26.97], [8.64, 6.04, 27.88], [2.93, 13.95, 27.73], [1.7, 5.63, 26.48], [6.94, 3.46, 26.5], [2.99, 16.47, 26.81], [6.68, 6.52, 26.34], [6.91, 9.5, 48.96], [9.52, 9.27, 48.57], [3.09, 6.38, 48.68], [2.83, 8.75, 47.5], [5.28, 5.83, 47.65], [5.46, 8.5, 47.04], [2.91, 11.31, 46.89], [8.44, 8.32, 46.16], [1.75, 5.49, 46.28], [2.11, 8.08, 45.16], [4.62, 5.28, 45.14], [4.74, 7.81, 44.22], [2.17, 10.7, 44.42], [7.22, 7.47, 43.49], [4.69, 10.33, 43.49], [10.06, 7.35, 42.64], [3.5, 4.49, 42.64], [3.79, 7.22, 41.76], [10.35, 10.07, 41.76], [6.38, 6.82, 40.92], [3.86, 9.68, 40.92], [3.9, 12.14, 40.07], [6.43, 9.28, 40.07], [2.71, 6.3, 39.21], [9.27, 9.16, 39.21], [5.52, 6.17, 38.34], [2.99, 9.03, 38.34], [3.06, 11.49, 37.5], [5.59, 8.63, 37.5], [5.64, 11.09, 36.64], [8.16, 8.23, 36.64], [4.44, 5.26, 35.78], [1.91, 8.11, 35.78], [2.2, 10.84, 34.91], [4.73, 7.98, 34.91], [4.8, 10.44, 34.07], [7.32, 7.58, 34.07], [3.33, 4.33, 33.22], [9.9, 7.18, 33.22], [10.22, 9.92, 32.36], [3.65, 7.06, 32.36], [3.94, 9.79, 31.49], [6.46, 6.93, 31.49], [6.45, 9.55, 30.56], [3.99, 12.26, 30.75], [9.1, 9.14, 29.89], [2.49, 6.13, 29.84], [2.88, 8.74, 29.02], [5.16, 6.0, 29.07], [5.8, 8.47, 28.08], [2.96, 11.34, 28.23], [4.28, 2.9, 26.66], [4.94, 10.34, 26.54], [1.74, 8.4, 26.37], [4.22, 5.71, 26.27], [10.34, 11.23, 26.27]], "relaxed_positions_A": [[0.84, 4.23, 7.04], [4.29, 0.21, 7.22], [3.81, 2.33, 7.1], [6.61, 5.89, 7.25], [1.52, 2.2, 7.4], [4.58, 6.48, 7.44], [2.43, 6.91, 7.28], [8.42, 1.92, 7.61], [7.85, 4.13, 7.59], [2.26, 0.01, 7.65], [1.71, 5.3, 8.76], [5.21, 7.76, 9.01], [5.2, 0.79, 9.06], [4.01, 5.18, 9.04], [4.37, 2.97, 9.15], [7.4, 7.21, 9.08], [6.55, 3.36, 9.3], [2.05, 3.07, 9.33], [8.63, 5.35, 9.3], [7.42, 1.24, 9.41], [8.36, 8.48, 10.72], [4.34, 6.56, 10.84], [2.03, 6.37, 10.79], [8.63, 2.29, 10.99], [7.59, 4.3, 11.06], [7.57, 17.14, 11.07], [6.54, 6.29, 11.13], [4.03, 2.21, 11.28], [1.72, 2.02, 11.29], [6.8, 0.07, 11.39], [7.77, 7.36, 12.7], [6.53, 3.21, 12.77], [4.02, 5.54, 12.78], [8.62, 5.21, 12.86], [1.71, 5.64, 12.94], [7.77, 1.35, 12.94], [2.04, 3.44, 13.02], [9.94, 7.78, 13.09], [0.85, 0.8, 13.1], [4.35, 3.35, 13.18], [3.88, 8.57, 14.47], [7.38, 4.43, 14.55], [6.78, 6.67, 14.56], [3.75, 1.82, 14.71], [4.55, 6.43, 14.8], [1.52, 2.14, 14.8], [8.37, 2.46, 14.88], [2.31, 6.19, 15.03], [1.71, 8.43, 15.04], [5.21, 4.29, 15.12], [7.77, 0.93, 16.41], [2.18, 3.49, 16.49], [8.24, 5.08, 16.5], [0.99, 0.85, 16.57], [7.38, 7.22, 16.65], [4.35, 2.94, 16.65], [9.56, 7.65, 16.73], [5.07, 7.32, 16.81], [5.59, 1.08, 16.82], [1.32, 5.5, 16.89], [5.34, 4.2, 18.19], [1.32, 2.28, 18.27], [8.1, 2.1, 18.28], [2.56, 6.57, 18.42], [4.55, 0.0, 18.51], [7.58, 4.29, 18.51], [3.5, 2.0, 18.6], [7.05, 6.47, 18.74], [4.74, 6.29, 18.75], [9.82, 4.37, 18.83], [4.72, 3.1, 20.14], [9.55, 7.51, 20.23], [0.97, 1.28, 20.18], [5.59, 0.94, 20.27], [7.76, 1.36, 20.35], [1.68, 5.62, 20.41], [5.06, 7.7, 20.47], [6.89, 3.51, 20.52], [3.84, 5.1, 20.54], [7.35, 7.58, 20.64], [9.85, 4.28, 21.94], [4.34, 0.15, 21.93], [3.7, 2.34, 21.95], [6.69, 6.1, 22.22], [1.45, 2.19, 22.22], [4.42, 6.41, 22.33], [2.2, 6.72, 22.42], [8.33, 1.83, 22.44], [7.67, 4.08, 22.54], [2.19, 0.06, 22.4], [1.53, 5.13, 24.0], [5.13, 7.72, 24.05], [4.98, 0.59, 24.02], [3.86, 4.95, 23.86], [4.19, 2.82, 24.11], [7.26, 7.12, 24.07], [6.4, 3.07, 24.01], [1.87, 2.93, 24.28], [8.43, 5.32, 24.27], [7.12, 0.93, 24.13], [6.9, 12.8, 7.04], [10.36, 8.79, 7.22], [9.87, 10.91, 7.1], [3.58, 14.46, 7.25], [7.59, 10.77, 7.4], [10.64, 15.05, 7.44], [8.49, 15.49, 7.28], [5.39, 10.49, 7.61], [4.82, 12.7, 7.59], [8.32, 8.59, 7.65], [7.77, 13.87, 8.76], [11.27, 16.33, 9.01], [2.17, 9.36, 9.06], [10.07, 13.76, 9.04], [10.43, 11.54, 9.15], [4.37, 15.78, 9.08], [3.52, 11.93, 9.3], [8.12, 11.64, 9.33], [5.6, 13.92, 9.3], [4.39, 9.81, 9.41], [5.33, 17.05, 10.72], [10.4, 15.14, 10.84], [8.09, 14.94, 10.79], [5.6, 10.86, 10.99], [4.56, 12.87, 11.06], [10.6, 8.57, 11.07], [3.5, 14.86, 11.13], [10.09, 10.78, 11.28], [7.78, 10.59, 11.29], [3.77, 8.64, 11.39], [4.74, 15.94, 12.7], [3.5, 11.78, 12.77], [10.09, 14.11, 12.78], [5.59, 13.78, 12.86], [7.77, 14.21, 12.94], [4.74, 9.92, 12.94], [8.1, 12.01, 13.02], [6.91, 16.36, 13.09], [6.91, 9.37, 13.1], [10.41, 11.93, 13.18], [9.94, 17.14, 14.47], [4.35, 13.0, 14.55], [3.75, 15.24, 14.56], [9.82, 10.4, 14.71], [10.61, 15.0, 14.8], [7.58, 10.72, 14.8], [5.34, 11.04, 14.88], [8.37, 14.77, 15.03], [7.77, 17.01, 15.04], [11.28, 12.87, 15.12], [4.74, 9.51, 16.41], [8.24, 12.06, 16.49], [5.21, 13.65, 16.5], [7.05, 9.42, 16.57], [4.35, 15.8, 16.65], [10.41, 11.51, 16.65], [6.53, 16.22, 16.73], [11.13, 15.9, 16.81], [2.56, 9.65, 16.82], [7.38, 14.07, 16.89], [2.31, 12.78, 18.19], [7.38, 10.86, 18.27], [5.07, 10.67, 18.28], [8.62, 15.14, 18.42], [10.61, 8.57, 18.51], [4.55, 12.86, 18.51], [9.56, 10.58, 18.6], [4.02, 15.05, 18.74], [10.81, 14.86, 18.75], [6.78, 12.94, 18.83], [10.83, 11.63, 20.11], [6.54, 16.05, 20.17], [7.08, 9.76, 20.21], [2.58, 9.48, 20.3], [4.76, 9.89, 20.37], [7.84, 14.23, 20.31], [11.14, 16.31, 20.42], [3.91, 12.05, 20.51], [10.0, 13.65, 20.53], [4.34, 16.27, 20.5], [7.04, 12.82, 21.85], [10.43, 8.69, 22.03], [9.83, 10.91, 21.95], [3.85, 14.72, 22.05], [7.63, 10.65, 22.23], [10.7, 14.99, 22.27], [8.47, 15.36, 22.21], [5.41, 10.49, 22.44], [4.82, 12.74, 22.38], [8.24, 8.52, 22.69], [7.89, 13.73, 23.61], [11.52, 16.31, 24.0], [2.25, 9.42, 23.94], [10.05, 13.67, 23.85], [10.51, 11.58, 23.97], [4.53, 15.89, 23.79], [3.59, 11.98, 23.96], [8.16, 11.6, 24.17], [5.82, 14.18, 24.09], [4.38, 9.81, 24.28], [10.93, 15.21, 48.85], [4.44, 14.99, 48.46], [7.11, 12.09, 48.56], [6.85, 14.46, 47.39], [9.3, 11.54, 47.54], [9.48, 14.21, 46.93], [6.93, 17.02, 46.78], [3.36, 14.03, 46.05], [5.77, 11.2, 46.17], [6.13, 13.8, 45.05], [8.64, 10.99, 45.03], [8.75, 13.53, 44.11], [6.18, 16.41, 44.3], [11.24, 13.18, 43.38], [8.71, 16.04, 43.38], [4.99, 13.06, 42.52], [7.51, 10.21, 42.52], [7.8, 12.93, 41.65], [5.28, 15.79, 41.65], [10.4, 12.53, 40.81], [7.87, 15.39, 40.81], [4.89, 0.7, 39.95], [10.44, 14.99, 39.95], [6.72, 12.02, 39.1], [4.2, 14.87, 39.1], [9.54, 11.88, 38.22], [7.01, 14.74, 38.22], [4.05, 0.06, 37.39], [9.61, 14.34, 37.39], [9.65, 16.8, 36.53], [3.09, 13.95, 36.53], [8.46, 10.97, 35.67], [5.93, 13.83, 35.67], [6.22, 16.55, 34.8], [8.74, 13.69, 34.8], [8.81, 16.15, 33.96], [11.34, 13.3, 33.96], [7.35, 10.04, 33.1], [4.82, 12.9, 33.1], [5.14, 15.64, 32.25], [7.66, 12.78, 32.25], [7.95, 15.5, 31.37], [10.48, 12.65, 31.37], [10.42, 15.2, 30.39], [5.05, 0.87, 30.67], [3.9, 14.83, 29.76], [6.49, 12.04, 29.89], [6.99, 13.31, 27.57], [9.29, 11.86, 29.01], [9.63, 14.26, 27.94], [4.61, 0.36, 26.64], [8.56, 8.58, 27.33], [7.14, 0.92, 26.4], [4.77, 12.99, 26.04], [7.75, 10.91, 26.52], [5.21, 17.01, 25.63], [2.85, 3.78, 48.85], [5.45, 3.56, 48.46], [8.12, 0.66, 48.56], [7.86, 3.03, 47.39], [1.22, 0.11, 47.54], [1.39, 2.78, 46.93], [7.94, 5.59, 46.78], [4.37, 2.6, 46.05], [9.81, 16.92, 46.17], [7.14, 2.37, 45.05], [3.58, 16.71, 45.03], [0.67, 2.1, 44.11], [7.19, 4.98, 44.3], [3.15, 1.75, 43.38], [9.72, 4.61, 43.38], [6.0, 1.63, 42.52], [11.55, 15.92, 42.52], [8.81, 1.5, 41.65], [6.29, 4.36, 41.65], [2.31, 1.1, 40.81], [8.88, 3.96, 40.81], [8.93, 6.42, 39.95], [2.36, 3.56, 39.95], [7.73, 0.59, 39.1], [5.21, 3.44, 39.1], [1.45, 0.45, 38.22], [8.02, 3.31, 38.22], [8.09, 5.77, 37.39], [1.52, 2.91, 37.39], [1.57, 5.37, 36.53], [4.1, 2.51, 36.53], [3.4, 16.68, 35.67], [6.94, 2.4, 35.67], [7.23, 5.12, 34.8], [0.66, 2.26, 34.8], [9.82, 4.72, 33.96], [3.26, 1.86, 33.96], [11.39, 15.76, 33.1], [5.83, 1.47, 33.1], [6.15, 4.21, 32.25], [8.68, 1.35, 32.25], [8.96, 4.07, 31.37], [2.4, 1.22, 31.37], [2.51, 3.79, 30.68], [9.05, 6.63, 30.61], [4.79, 3.26, 29.51], [7.46, 0.73, 29.7], [7.57, 3.48, 29.07], [1.03, 0.43, 28.92], [1.73, 2.88, 26.81], [8.64, 6.03, 27.75], [2.9, 13.95, 27.64], [1.71, 5.61, 26.34], [6.94, 3.45, 26.4], [2.97, 16.45, 26.69], [6.67, 6.47, 26.19], [6.89, 9.5, 48.85], [9.49, 9.27, 48.46], [3.07, 6.38, 48.56], [2.81, 8.75, 47.39], [5.26, 5.83, 47.54], [5.43, 8.5, 46.93], [2.89, 11.31, 46.78], [8.41, 8.32, 46.05], [1.73, 5.48, 46.17], [2.09, 8.08, 45.05], [4.59, 5.28, 45.03], [4.71, 7.81, 44.11], [2.14, 10.7, 44.3], [7.19, 7.47, 43.38], [4.67, 10.33, 43.38], [10.04, 7.35, 42.52], [3.47, 4.49, 42.52], [3.76, 7.22, 41.65], [10.33, 10.07, 41.65], [6.36, 6.82, 40.81], [3.83, 9.68, 40.81], [3.88, 12.14, 39.95], [6.4, 9.28, 39.95], [2.68, 6.3, 39.1], [9.25, 9.16, 39.1], [5.49, 6.17, 38.22], [2.97, 9.03, 38.22], [3.04, 11.49, 37.39], [5.56, 8.63, 37.39], [5.61, 11.09, 36.53], [8.14, 8.23, 36.53], [4.41, 5.25, 35.67], [1.89, 8.11, 35.67], [2.18, 10.84, 34.8], [4.7, 7.98, 34.8], [4.77, 10.44, 33.96], [7.3, 7.58, 33.96], [3.3, 4.32, 33.1], [9.87, 7.18, 33.1], [10.19, 9.92, 32.25], [3.62, 7.06, 32.25], [3.91, 9.79, 31.37], [6.44, 6.93, 31.37], [6.45, 9.58, 30.42], [3.95, 12.26, 30.64], [9.09, 9.15, 29.78], [2.47, 6.16, 29.76], [2.85, 8.75, 28.92], [5.13, 6.01, 29.0], [5.8, 8.45, 27.94], [2.94, 11.34, 28.14], [4.28, 2.9, 26.51], [4.92, 10.35, 26.42], [1.76, 8.4, 26.26], [4.22, 5.69, 26.2], [10.34, 11.21, 26.15]], "largest_force_eV_per_A": 0.02}, "notes_on_the_results": {"warnings": ["The slab of Ba₂NF carries a field, by which its levels are put 0.24 eV lower at the interface than in its middle. The values are less sure for that.", "Ba₂NF's bare levels, and so the dipole, are those of its partly filled plane, and may be far from a real surface's. So may the line-up, where the crystals hardly bond.", "The joined cell has rearranged, moving an atom of F in Ba₂NF by 1.8 Å, and another search could end elsewhere.", "The crystals have begun to react or mix, and the values include that. These atoms have lost at least half of their shortest bonds to their own crystal, and are bonded to the other: 1 Ba of Ba₂NF (from F to O)."]}, "run_times": ["structure search with the learned potential PET-MAD and D3 (368 atoms): 1,010 s on 16 vCPUs (AMD EPYC).", "r²SCAN+rVV10 potentials and edges of a bulk crystal in our DFT code, 2 runs (4 to 40 atoms): 5 to 13 s each on 16 vCPUs (AMD EPYC, Intel Xeon).", "HSE06 band edges of a bulk crystal in our DFT code (40 atoms): 229 s on 60 vCPUs (Intel Xeon).", "HSE06 band edges of a bulk crystal in our DFT code (4 atoms): 5 s on 16 vCPUs (AMD EPYC).", "r²SCAN+rVV10 relaxation of a slab in our DFT code, 2 runs (368 atoms): 1,917 to 2,130 s each on 60 vCPUs (AMD EPYC, Intel Xeon).", "r²SCAN+rVV10 single point of a slab in our DFT code, 2 runs (368 atoms): 754 to 902 s each on 60 vCPUs (AMD EPYC, Intel Xeon).", "r²SCAN+rVV10 relaxation of a slab in our DFT code, 3 runs (168 to 200 atoms): 223 to 633 s each on 16 vCPUs (AMD EPYC, Intel Xeon).", "r²SCAN+rVV10 single point of a slab in our DFT code, 3 runs (168 to 200 atoms): 207 to 316 s each on 16 vCPUs (AMD EPYC, Intel Xeon)."]}